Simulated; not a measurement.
{"material": "Im-3m Ta(110) on Pnma Ba₅P₄(010)", "family": "metals on semiconductors and insulators", "design": {"substrate": "Ba5P4", "film": "Ta", "fit": 1}, "method": "Our DFT code. r²SCAN+rVV10 with PAW at 480 eV and a dipole correction, on two stoichiometric slabs that meet at one interface, in vacuum. A metal's slab is about 12 Å thick, and another's about 18 to 22 Å, or less in the densest crystals. The learned potential PET-MAD, with D3, thins the strained film, relaxes each slab's far face, and searches the placings of a few stored endings. It moves a magnetic metal, and some other magnets, only as a whole, and those thin as a usual metal does. For up to three pairs of endings, DFT then relaxes up to 6 Å on each side of the interface, with the rest of the film rigid, and the same atoms of each slab alone. The values are those of the pair with the highest work of separation less the cost of its two cuts, which is the potential's less what the bare slabs gain in DFT. Band edges are the unstrained bulk crystals' in HSE06, plus spin–orbit shifts from r²SCAN in VASP where an element is as heavy as Cu (in a magnet, only with Se, Br, Te or I). They are lined up by the atoms' potentials in each slab's middle, and followed to the interface along any field there. Where a metal's carriers enter r²SCAN's own bands, they are read just behind the relaxed atoms. The crystals were relaxed once beforehand in VASP's r²SCAN+rVV10, and PET-MAD ranked their faces.", "check_against_measurements": {"summary": "The barriers were compared with published measurements on 249 pairs, whatever face was measured and with a pair's two barriers related by its measured gap, and were 0.45 eV off for electrons and 0.53 for holes (root mean square), with the largest misses on wide gaps. Their differences between two substrates under one metal beat predicting none, though for electrons only narrowly without the gaps of over 5 eV, but those between two metals on one substrate didn't: they were 0.44 eV off against 0.38, though 70% of those measured at 0.2 eV or more had the right sign. The works were compared with those of 62 pairs, mostly from liquid drops on ceramics or glass and then raised by 28% (the median by which the solid metals' calculated surface energies exceed their liquids' measured surface tensions), and were 0.76 J/m² too high on average, most of all on nitrides, SiC and diamond, and their differences were worse than predicting none (1.04 against 0.54 J/m²). The dipole is unchecked. Where two metals' barriers were calculated to differ by 0.65 eV or more, the measured difference was typically a third of that, so a ranking of metals is the calculation's, and may not hold in real contacts. The 25 electron barriers that were calculated at 0.6 eV or less, with 1.5 eV or more for holes, were 0.5 eV too low on average. About a fifth of the library was added after this comparison: most of its magnets, ordered alloys and semimetals, every crystal of over 24 atoms, and those with Pr, Nd or a noble gas. Eleven electron barriers with those metals, seven of them Cr's, were then 0.77 eV off, or 0.43 without Cr on BN, which was 2.2 eV too low. Three more were stopped unfinished.", "properties": {"electron barrier": {"bar": "missed, with an error in a change of substrate of 0.63 eV, against a bar of 0.40 and 1.31 for predicting no change", "least_change_taken_as_resolved": "0.65 eV"}, "hole barrier": {"bar": "missed, with an error in a change of substrate of 0.80 eV, against a bar of 0.40 and 1.71 for predicting no change", "least_change_taken_as_resolved": "0.8 eV"}}, "failed": {"a barrier's change between two metals on one substrate": "an error of 0.44 eV, against a bar of 0.40 and 0.38 for predicting no change", "work of separation": "an error in a change of 1.04 J/m², against a bar of 0.45 and 0.54 for predicting no change"}}, "known_limit": "Against measurements of liquid metals on crystals with a gap, this method's works of separation did worse than predicting no change. They are those of ideal, clean faces, and can be many times the measured ones, above all on diamond, SiC and nitrides.", "no_result": "The band edges of bulk Ba₅P₄ couldn't be calculated, so no DFT was run on the interface. The electrons did not reach self-consistency.", "run_times": ["structure search with the learned potential PET-MAD and D3 (99 atoms): 100 s on 16 vCPUs (AMD EPYC).", "r²SCAN+rVV10 potentials and edges of a bulk crystal in our DFT code (36 atoms): 35 s on 16 vCPUs (Intel Xeon).", "HSE06 band edges of a bulk crystal in our DFT code (36 atoms): 22 s on 60 vCPUs (AMD EPYC).", "a step, with no result: 1,760 s on 16 vCPUs (AMD EPYC)."]}